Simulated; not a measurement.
{"formula": "Sr2SnS5", "space_group": "P2_12_12", "property": "band gap", "method": {"name": "HSE06, without phonons or spin–orbit coupling, but for the values that name the coupling", "program": "dft", "known_error": "In our tests on 150 semiconductors to which it gave 1 to 4 eV, HSE06 missed the measured gap by 0.3 eV on average, and was up to about 1 eV too narrow in ionic ones."}, "notes": ["The change that spin–orbit coupling makes to the gap is from HSE06 made self-consistent with it."], "caution": "The crystal's structure or ground state is in some doubt; see the notes after the results.", "values": {"band_gap_eV": 2.27, "gap_type": "direct", "valence_top_at": "Γ", "conduction_bottom_at": "Γ", "least_direct_gap_eV": 2.27, "band_gap_with_spin_orbit_eV": 2.27, "least_direct_gap_with_spin_orbit_eV": 2.27}, "measured": ["Measured on Sr2SnS5 (monoclinic): band gap 2.38 eV."], "structure": {"cell": {"a": 11.652, "b": 15.9, "c": 8.354}, "sites": [["Sr", "4c", 0.1143, 0.1775, 0.2452], ["Sr", "4c", 0.1193, 0.1787, 0.7462], ["Sr", "4c", 0.2449, 0.4299, 0.2539], ["Sr", "4c", 0.2499, 0.4273, 0.7546], ["Sn", "4c", 0.0542, 0.6066, 0.9884], ["Sn", "4c", 0.0895, 0.6708, 0.5103], ["S", "2a", 0, 0, 0.1324], ["S", "2a", 0, 0, 0.6419], ["S", "2b", 0, 0.5, 0.2077], ["S", "2b", 0, 0.5, 0.7776], ["S", "4c", 0.0543, 0.8983, 0.9954], ["S", "4c", 0.0558, 0.8996, 0.5007], ["S", "4c", 0.1182, 0.325, 0.5022], ["S", "4c", 0.1247, 0.733, 0.773], ["S", "4c", 0.1277, 0.3187, 0.0033], ["S", "4c", 0.1313, 0.7461, 0.2686], ["S", "4c", 0.2446, 0.0727, 0.9908], ["S", "4c", 0.2431, 0.5697, 0.5092]], "relaxed_in": "r²SCAN", "starting_structure": "a guess, made by putting other elements into another crystal's structure, and relaxing or resizing it with learned potentials"}, "ground_state": {"method": "r²SCAN", "program": "dft", "energy_above_hull_meV_per_atom": 0, "band_gap_eV": 1.65, "band_gap_with_spin_orbit_eV": 1.65, "magnetic_order": "none"}, "notes_on_the_results": {"notes": ["The remaining notes are on the crystal's structure and ground state.", "Learned potentials relaxed some other structures of this formula and put them higher, and DFT didn't calculate them, so one may still be lower."]}, "run_times": {"this_property": ["HSE06 single point with band energies, 2 runs (64 atoms, 4 k-points): 65 s (bands at 1 k-point) and 3.2 min (bands at 7 k-points) on 32 vCPUs (Intel Xeon).", "HSE06+SOC single point with band energies (64 atoms, 4 k-points, bands at 1 k-point): 12 min on 32 vCPUs (Intel Xeon).", "Together these used 8.5 vCPU-hours."]}}